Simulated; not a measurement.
{"material": "P-4m2 HgCdTe₂(100) [zincblende (110)] on P31c Si₃N₄(10-10)", "family": "junctions of semiconductors and insulators", "design": {"substrate": "Si3N4 P31c", "film": "HgCdTe2", "fit": 1}, "method": "One abrupt interface between two stoichiometric slabs in vacuum, at 0 K, with the film strained to the substrate. Indices are on the axes of each space group's standard setting. Each crystal was relaxed beforehand in r²SCAN+rVV10 in VASP. The learned potential PET-MAD ranked its faces and endings, and with D3 chose the arrangement, and but for magnetic metals and some other magnets set the film's thinning and inner displacements and each slab's far face, which DFT holds as they are. r²SCAN+rVV10 in our DFT code (PAW, 480 eV, dipole correction) relaxed up to 6 Å on each side of the interface, and the same atoms of each slab alone, for up to three pairs of endings. The values are those of the pair with the highest work of separation less the cost of its two cuts, which is the potential's less what the bare slabs gain in DFT. Band edges are those of the unstrained bulk crystals in HSE06, plus any spin–orbit shift from r²SCAN in VASP, lined up by the atoms' potentials in each slab's middle, and followed to the interface along any field there.", "check_against_measurements": {"summary": "The valence offsets were compared with published measurements on 103 pairs, whatever face was measured, and the conduction offsets on 40, many of them derived from measured gaps. They were 0.91 and 0.93 eV off (root mean square). Half of the valence offsets were within 0.38 eV, but 19 missed by over 1 eV, and the worst by 3.9 eV. Sorted afterwards, those with a face that is said to be made neutral by a partly filled plane, or with a warning of a field, did no better than predicting no change, and those with a gap of over 6 eV were about 1.2 eV off. The work and the dipole are unchecked. About a fifth of the library was added after this comparison: most of its magnets, ordered alloys and semimetals, every crystal of over 24 atoms, and those with Pr, Nd or a noble gas.", "properties": {"valence offset": {"bar": "missed, with a mean error in a change of 0.92 eV, against a bar of 0.35 and 1.76 for predicting no change", "least_change_taken_as_resolved": "0.95 eV"}, "conduction offset": {"bar": "missed, with a mean error in a change of 0.70 eV, against a bar of 0.35 and 1.42 for predicting no change", "least_change_taken_as_resolved": "0.95 eV"}}}, "warnings": ["Spin–orbit coupling may close or invert HgCdTe₂'s gap, which these edges don't allow for, so they may be out by a few tenths of an eV.", "Under this face, HgCdTe₂'s ordered cell has planes with unlike shares of Hg and Cd, where a random alloy's are alike. So its bare levels and the values belong to this ordering and ending, and needn't be the alloy's.", "Only those faces of Si₃N₄ that have small cells were tried, so it may have one of lower energy.", "HgCdTe₂ is a small ordered cell, which stands for a crystal whose mixed atoms are usually disordered. Its gap and band edges may differ from a random one's by a few tenths of an eV.", "Nothing tests how far the two crystals would react in time, or whether this interface could be grown. Other faces, endings or oxygen contents can give very different values."], "caution": "Some of these results are doubtful; see the notes after them.", "substrate": {"formula": "Si3N4", "space_group": "P31c", "lattice_lengths_A": [7.744, 7.744, 5.614], "face": "(10-10)", "cells_in_the_ending": 1, "outer_planes_before_relaxing": "Si, SiN at 0.7 Å, N₄ at 1.2 Å, Si at 1.7 Å (the cut goes through a plane of Si₂, and leaves it partly filled, with Si)", "on_the_relaxed_bare_face": "each element's outermost atom lies at a depth of 0.0 Å for Si and 0.1 Å for N", "hse06_gap_eV": 6.14, "r2scan_rvv10_gap_without_spin_orbit_coupling_eV": 5.31, "spin_orbit_coupling_included": false, "bare_ionisation_energy_eV": 6.66, "bare_electron_affinity_eV": 0.52}, "film": {"formula": "HgCdTe2", "space_group": "P-4m2", "lattice_lengths_A": [4.609, 4.609, 6.555], "face": "(100)", "cells_in_the_ending": 1, "outer_planes_before_relaxing": "CdTe, HgTe at 2.3 Å", "on_the_relaxed_bare_face": "each element's outermost atom lies at a depth of 0.0 Å for Te, 0.9 Å for Cd and 2.5 Å for Hg", "note": "The lattice lengths are the unstrained crystal's, and the bare levels the strained film's.", "hse06_gap_eV": 0.43, "r2scan_rvv10_gap_without_spin_orbit_coupling_eV": 0.29, "spin_orbit_coupling_included": true, "bare_ionisation_energy_eV": 5.07, "bare_electron_affinity_eV": 4.63}, "fit": "3 cells of HgCdTe₂(100) on 2 of Si₃N₄(10-10), with [011] along [1-210], in 86.9 Å² and 228 atoms; the film is strained by −0.7% and −3.4% in the plane and +2.3% along its normal", "values": {"valence_offset_eV": 1.03, "conduction_offset_eV": -4.68, "work_of_separation_J_per_m2": 0.97, "shortest_distance_across_A": 2.12, "interface_dipole_eV": -0.56, "alignment": "straddling (type I), with the lower conduction edge in HgCdTe₂ and the higher valence edge in HgCdTe₂"}, "standard_errors": {}, "definitions": {"valence_offset_eV": "The film's valence edge less the substrate's.", "conduction_offset_eV": "The film's conduction edge less the substrate's.", "work_of_separation_J_per_m2": "The energy to part the interface into two relaxed slabs, with the film still strained.", "shortest_distance_across_A": "The shortest distance between an atom of the substrate and one of the film.", "interface_dipole_eV": "How far joining raises the film's levels against the substrate's, from where a common vacuum level puts them."}, "search": ["the learned potential PET-MAD, with D3's dispersion, relaxed 128 placings of 4 pairs of endings, and has a work of separation of 1.15 J/m² for this one", "Si₃N₄ ends, before relaxing and in one cell of its face, in Si, SiN at 0.7 Å, N₄ at 1.2 Å, Si at 1.7 Å (the cut goes through a plane of Si₂, and leaves it partly filled, with Si)", "HgCdTe₂ ends, before relaxing and in one cell of its face, in CdTe, HgTe at 2.3 Å", "HgCdTe₂'s indices are on its ordered cell's axes, and its (100) is the (110) face of its parent zincblende"], "other_endings": ["in the same DFT with HgCdTe₂ ending in HgTe, CdTe at 2.3 Å, which ranks 0.18 J/m² behind: valence offset +1.29 eV, conduction offset −4.42 eV, dipole −0.19 eV and work of separation 0.79 J/m², with a bare ionisation energy of 5.18 eV for HgCdTe₂ and Hg–N nearest across (its joined cell's furthest atom, of Hg, moved 2.08 Å; less sure, for states deep in a bare slab's gap and a rearranged joined cell)", "in the same DFT with Si₃N₄ ending in N₂, Si₂N at 0.5 Å, Si at 1.1 Å, Si at 1.7 Å (the cut goes through a plane of N₄, and leaves it partly filled, with N₂) and HgCdTe₂ ending in HgTe, CdTe at 2.3 Å, which ranks 0.48 J/m² behind: valence offset +1.83 eV, conduction offset −3.88 eV, dipole −1.43 eV and work of separation 0.72 J/m², with a bare ionisation energy of 8.44 eV for Si₃N₄, a bare ionisation energy of 5.18 eV for HgCdTe₂ and Te–N nearest across (its joined cell's furthest atom, of Hg, moved 2.27 Å; less sure, for a rearranged joined cell, a rearranged bare slab and the start of a reaction or of mixing)"], "bonding": "shortest distance across 2.12 Å (Cd–N, the film's atom first); contacts within 1.17 times their covalent radii and 0.7 Å of both atoms' shortest: Cd–N 5.8 per nm² at 2.12–2.49 Å, Te–Si 2.3 per nm² at 2.56–2.58 Å, Cd–Si 1.2 per nm² at 2.63 Å", "structure": {"cell_A": [[0.0, 7.744, 0.0], [-11.227, 0.0, 0.0], [0.0, 0.0, 56.0]], "symbols": "Si Si N N N N N Si Si Si Si N N N N N N Si Si Si Si N N N N N Si Si Si Si N N N N N Si Si Si Si N N N N N N Si Si Si Si N N N N N Si Si Si Si N N N N N Si Si Si Si N N N N N N Si Si Si Si N N N N N Si Si Si Si N N N N N Si Si Si Si N N N N N N Si Si Si Si N N N N N Si Si Si Si N N N N N Si Si Si Si N N N N N N Si Si Si Si N N N N N Si Si Si Si N N N N N Si Si Si Si N N N N N N Si Si Si Si N N N N N Si Si Hg Te Cd Te Hg Te Cd Te Hg Te Cd Te Hg Te Cd Te Hg Te Cd Te Hg Te Cd Te Hg Te Cd Te Hg Te Cd Te Hg Te Cd Te Hg Te Cd Te Hg Te Cd Te Hg Te Cd Te Hg Te Cd Te Hg Te Cd Te Hg Te Cd Te", "substrate_atoms": 168, "positions_from_the_learned_potential_A": [[-0.04, 0.75, 6.74], [-2.97, 2.34, 7.36], [-4.02, 1.05, 6.88], [-1.34, 1.63, 7.21], [-3.43, 3.83, 7.02], [-5.53, 6.88, 7.23], [-2.66, 6.31, 7.59], [-3.93, 7.31, 7.84], [-1.16, 6.42, 8.35], [-1.21, 1.58, 9.03], [-2.96, 4.72, 8.33], [-1.27, 4.86, 9.03], [-2.72, 2.3, 9.18], [-4.03, 7.73, 9.51], [-1.15, 7.7, 9.52], [-5.45, 2.43, 9.52], [-4.15, 4.97, 9.64], [-0.03, 4.11, 9.96], [-4.01, 1.61, 10.04], [-4.0, 6.41, 10.59], [-1.17, 7.4, 11.2], [-5.39, 6.51, 11.62], [-2.6, 6.5, 11.59], [-0.32, 3.87, 11.69], [-4.08, 1.69, 11.76], [-1.28, 1.16, 12.07], [-0.0, 2.3, 12.34], [-0.0, 5.22, 12.72], [-2.81, 1.35, 12.89], [-2.81, 6.17, 13.27], [-4.08, 5.03, 13.54], [-1.28, 5.56, 13.85], [-3.12, 7.74, 13.92], [-5.4, 2.66, 14.03], [-2.59, 2.63, 14.05], [-3.97, 3.56, 14.46], [-1.17, 2.56, 15.04], [-1.17, 5.5, 15.58], [-2.81, 0.22, 15.61], [-1.28, 1.03, 15.85], [-2.59, 6.32, 16.14], [-3.97, 3.87, 16.16], [-1.16, 3.87, 16.16], [-5.4, 6.32, 16.18], [-4.08, 1.03, 16.46], [-0.0, 0.22, 16.71], [-3.97, 5.5, 16.74], [-3.97, 2.56, 17.28], [-1.17, 3.56, 17.86], [-5.4, 2.63, 18.27], [-2.59, 2.66, 18.29], [-0.32, 0.0, 18.4], [-4.08, 5.56, 18.47], [-1.28, 5.03, 18.78], [-0.0, 6.17, 19.05], [-0.0, 1.35, 19.43], [-2.81, 5.22, 19.6], [-2.81, 2.3, 19.98], [-4.08, 1.16, 20.25], [-1.27, 1.7, 20.53], [-3.14, 3.88, 20.63], [-5.39, 6.51, 20.72], [-2.57, 6.49, 20.73], [-3.96, 7.41, 21.14], [-1.16, 6.41, 21.75], [-1.15, 1.64, 22.27], [-2.82, 4.11, 22.34], [-1.28, 4.9, 22.62], [-2.6, 2.45, 22.78], [-3.96, 7.73, 22.8], [-1.18, 0.02, 22.8], [-5.5, 2.4, 23.15], [-4.01, 4.9, 23.3], [-0.0, 4.09, 23.55], [-3.96, 1.61, 23.35], [-3.94, 6.49, 24.02], [-1.12, 7.45, 24.51], [-5.51, 6.28, 24.71], [-2.71, 6.92, 25.13], [-0.31, 3.74, 25.17], [-4.13, 1.6, 25.07], [-1.27, 1.17, 25.39], [-11.21, 2.22, 25.8], [-2.89, 0.82, 25.96], [-5.66, 0.75, 6.74], [-8.59, 2.34, 7.36], [-9.63, 1.05, 6.88], [-6.95, 1.63, 7.21], [-9.04, 3.83, 7.02], [-11.15, 6.88, 7.23], [-8.28, 6.31, 7.59], [-9.55, 7.31, 7.84], [-6.77, 6.42, 8.35], [-6.82, 1.58, 9.03], [-8.57, 4.72, 8.33], [-6.88, 4.86, 9.03], [-8.33, 2.3, 9.18], [-9.64, 7.73, 9.51], [-6.77, 7.7, 9.52], [-11.06, 2.43, 9.52], [-9.76, 4.97, 9.64], [-5.64, 4.11, 9.96], [-9.63, 1.61, 10.04], [-9.61, 6.41, 10.59], [-6.79, 7.4, 11.2], [-11.0, 6.51, 11.62], [-8.21, 6.5, 11.59], [-5.93, 3.87, 11.69], [-9.7, 1.69, 11.76], [-6.89, 1.16, 12.07], [-5.61, 2.3, 12.34], [-5.61, 5.22, 12.72], [-8.42, 1.35, 12.89], [-8.42, 6.17, 13.27], [-9.7, 5.03, 13.54], [-6.89, 5.56, 13.85], [-8.74, 7.74, 13.92], [-11.01, 2.66, 14.03], [-8.2, 2.63, 14.05], [-9.59, 3.56, 14.46], [-6.78, 2.56, 15.04], [-6.78, 5.5, 15.58], [-8.42, 0.22, 15.61], [-6.89, 1.03, 15.85], [-8.2, 6.32, 16.14], [-9.58, 3.87, 16.16], [-6.78, 3.87, 16.16], [-11.01, 6.32, 16.18], [-9.7, 1.03, 16.46], [-5.61, 0.22, 16.71], [-9.59, 5.5, 16.74], [-9.59, 2.56, 17.28], [-6.78, 3.56, 17.86], [-11.01, 2.63, 18.27], [-8.2, 2.66, 18.29], [-5.93, 0.0, 18.4], [-9.7, 5.56, 18.47], [-6.89, 5.03, 18.78], [-5.61, 6.17, 19.05], [-5.61, 1.35, 19.43], [-8.42, 5.22, 19.6], [-8.42, 2.3, 19.98], [-9.7, 1.16, 20.25], [-6.86, 1.74, 20.56], [-8.72, 3.88, 20.65], [-11.0, 6.51, 20.72], [-8.2, 6.51, 20.71], [-9.59, 7.42, 21.17], [-6.8, 6.43, 21.7], [-6.8, 1.66, 22.29], [-8.42, 4.11, 22.36], [-6.92, 4.97, 22.64], [-8.23, 2.45, 22.85], [-9.63, 7.72, 22.85], [-6.8, 0.02, 22.75], [-11.0, 2.47, 22.88], [-9.69, 4.89, 23.23], [-5.69, 4.64, 23.88], [-9.62, 1.6, 23.43], [-9.69, 6.41, 24.06], [-6.8, 7.32, 24.41], [-11.11, 6.48, 24.96], [-8.31, 6.78, 25.01], [-6.14, 3.81, 25.3], [-9.69, 1.55, 25.21], [-6.85, 1.02, 25.37], [-5.75, 2.24, 24.99], [-8.45, 0.56, 25.89], [-10.13, 3.89, 48.42], [-0.01, 6.29, 49.26], [-10.49, 7.32, 46.75], [-0.18, 2.23, 46.63], [-10.41, 3.51, 44.32], [-0.12, 6.16, 44.31], [-10.44, 7.4, 41.95], [-0.14, 2.29, 41.96], [-10.41, 3.51, 39.6], [-0.12, 6.16, 39.6], [-10.44, 7.4, 37.24], [-0.14, 2.29, 37.24], [-10.41, 3.51, 34.88], [-0.12, 6.16, 34.88], [-10.44, 7.4, 32.52], [-0.14, 2.29, 32.53], [-10.19, 3.8, 30.26], [-11.21, 6.36, 30.04], [-1.33, 5.2, 26.34], [-11.19, 1.97, 28.32], [-6.38, 1.3, 48.42], [-7.5, 3.71, 49.26], [-6.74, 4.74, 46.75], [-7.66, 7.39, 46.63], [-6.67, 0.93, 44.32], [-7.6, 3.58, 44.31], [-6.69, 4.82, 41.95], [-7.63, 7.45, 41.96], [-6.67, 0.93, 39.6], [-7.6, 3.58, 39.6], [-6.69, 4.82, 37.24], [-7.63, 7.45, 37.24], [-6.67, 0.93, 34.88], [-7.6, 3.58, 34.88], [-6.69, 4.82, 32.52], [-7.63, 7.45, 32.53], [-6.95, 1.09, 30.03], [-7.39, 3.81, 29.98], [-6.13, 5.28, 26.96], [-8.09, 7.13, 28.13], [-2.64, 6.47, 48.42], [-3.76, 1.13, 49.26], [-3.0, 2.16, 46.75], [-3.92, 4.81, 46.63], [-2.93, 6.09, 44.32], [-3.86, 1.0, 44.31], [-2.95, 2.24, 41.95], [-3.88, 4.87, 41.96], [-2.93, 6.09, 39.6], [-3.86, 1.0, 39.6], [-2.95, 2.24, 37.24], [-3.88, 4.87, 37.24], [-2.93, 6.09, 34.88], [-3.86, 1.0, 34.88], [-2.95, 2.24, 32.52], [-3.88, 4.87, 32.53], [-2.7, 6.05, 30.26], [-4.11, 0.76, 30.49], [-2.84, 1.79, 28.29], [-3.5, 4.62, 27.98]], "relaxed_positions_A": [[-0.04, 0.75, 6.74], [-2.97, 2.34, 7.36], [-4.02, 1.05, 6.88], [-1.34, 1.63, 7.21], [-3.43, 3.83, 7.02], [-5.53, 6.88, 7.23], [-2.66, 6.31, 7.59], [-3.93, 7.31, 7.84], [-1.16, 6.42, 8.35], [-1.21, 1.58, 9.03], [-2.96, 4.72, 8.33], [-1.27, 4.86, 9.03], [-2.72, 2.3, 9.18], [-4.03, 7.73, 9.51], [-1.15, 7.7, 9.52], [-5.45, 2.43, 9.52], [-4.15, 4.97, 9.64], [-0.03, 4.11, 9.96], [-4.01, 1.61, 10.04], [-4.0, 6.41, 10.59], [-1.17, 7.4, 11.2], [-5.39, 6.51, 11.62], [-2.6, 6.5, 11.59], [-0.32, 3.87, 11.69], [-4.08, 1.69, 11.76], [-1.28, 1.16, 12.07], [-0.0, 2.3, 12.34], [-0.0, 5.22, 12.72], [-2.81, 1.35, 12.89], [-2.81, 6.17, 13.27], [-4.08, 5.03, 13.54], [-1.28, 5.56, 13.85], [-3.12, 7.74, 13.92], [-5.4, 2.66, 14.03], [-2.59, 2.63, 14.05], [-3.97, 3.56, 14.46], [-1.17, 2.56, 15.04], [-1.17, 5.5, 15.58], [-2.81, 0.22, 15.61], [-1.28, 1.03, 15.85], [-2.59, 6.32, 16.14], [-3.97, 3.87, 16.16], [-1.16, 3.87, 16.16], [-5.4, 6.32, 16.18], [-4.08, 1.03, 16.46], [-0.0, 0.22, 16.71], [-3.97, 5.5, 16.74], [-3.97, 2.56, 17.28], [-1.17, 3.56, 17.86], [-5.4, 2.63, 18.27], [-2.59, 2.66, 18.29], [-0.32, 0.0, 18.4], [-4.08, 5.56, 18.47], [-1.28, 5.03, 18.78], [-0.0, 6.17, 19.05], [-0.0, 1.35, 19.43], [-2.81, 5.22, 19.6], [-2.81, 2.3, 19.98], [-4.08, 1.16, 20.25], [-1.27, 1.7, 20.54], [-3.13, 3.88, 20.65], [-5.39, 6.51, 20.72], [-2.58, 6.49, 20.75], [-3.97, 7.41, 21.14], [-1.16, 6.41, 21.75], [-1.16, 1.65, 22.27], [-2.82, 4.11, 22.35], [-1.28, 4.91, 22.64], [-2.6, 2.45, 22.81], [-3.96, 7.73, 22.82], [-1.18, 0.02, 22.82], [-5.5, 2.39, 23.18], [-4.01, 4.9, 23.32], [-0.0, 4.09, 23.55], [-3.96, 1.61, 23.36], [-3.94, 6.49, 24.02], [-1.11, 7.46, 24.51], [-5.5, 6.28, 24.73], [-2.7, 6.93, 25.15], [-0.31, 3.74, 25.2], [-4.13, 1.6, 25.1], [-1.27, 1.17, 25.43], [-11.2, 2.22, 25.8], [-2.88, 0.8, 25.95], [-5.66, 0.75, 6.74], [-8.59, 2.34, 7.36], [-9.63, 1.05, 6.88], [-6.95, 1.63, 7.21], [-9.04, 3.83, 7.02], [-11.15, 6.88, 7.23], [-8.28, 6.31, 7.59], [-9.55, 7.31, 7.84], [-6.77, 6.42, 8.35], [-6.82, 1.58, 9.03], [-8.57, 4.72, 8.33], [-6.88, 4.86, 9.03], [-8.33, 2.3, 9.18], [-9.64, 7.73, 9.51], [-6.77, 7.7, 9.52], [-11.06, 2.43, 9.52], [-9.76, 4.97, 9.64], [-5.64, 4.11, 9.96], [-9.63, 1.61, 10.04], [-9.61, 6.41, 10.59], [-6.79, 7.4, 11.2], [-11.0, 6.51, 11.62], [-8.21, 6.5, 11.59], [-5.93, 3.87, 11.69], [-9.7, 1.69, 11.76], [-6.89, 1.16, 12.07], [-5.61, 2.3, 12.34], [-5.61, 5.22, 12.72], [-8.42, 1.35, 12.89], [-8.42, 6.17, 13.27], [-9.7, 5.03, 13.54], [-6.89, 5.56, 13.85], [-8.74, 7.74, 13.92], [-11.01, 2.66, 14.03], [-8.2, 2.63, 14.05], [-9.59, 3.56, 14.46], [-6.78, 2.56, 15.04], [-6.78, 5.5, 15.58], [-8.42, 0.22, 15.61], [-6.89, 1.03, 15.85], [-8.2, 6.32, 16.14], [-9.58, 3.87, 16.16], [-6.78, 3.87, 16.16], [-11.01, 6.32, 16.18], [-9.7, 1.03, 16.46], [-5.61, 0.22, 16.71], [-9.59, 5.5, 16.74], [-9.59, 2.56, 17.28], [-6.78, 3.56, 17.86], [-11.01, 2.63, 18.27], [-8.2, 2.66, 18.29], [-5.93, 0.0, 18.4], [-9.7, 5.56, 18.47], [-6.89, 5.03, 18.78], [-5.61, 6.17, 19.05], [-5.61, 1.35, 19.43], [-8.42, 5.22, 19.6], [-8.42, 2.3, 19.98], [-9.7, 1.16, 20.25], [-6.86, 1.74, 20.57], [-8.71, 3.88, 20.66], [-11.01, 6.51, 20.73], [-8.21, 6.51, 20.72], [-9.6, 7.42, 21.17], [-6.8, 6.43, 21.71], [-6.81, 1.66, 22.3], [-8.42, 4.11, 22.37], [-6.92, 4.97, 22.66], [-8.23, 2.45, 22.87], [-9.63, 7.72, 22.86], [-6.8, 0.02, 22.77], [-11.02, 2.46, 22.91], [-9.69, 4.88, 23.25], [-5.69, 4.64, 23.88], [-9.62, 1.6, 23.43], [-9.69, 6.41, 24.07], [-6.79, 7.32, 24.41], [-11.1, 6.48, 24.99], [-8.31, 6.78, 25.02], [-6.13, 3.81, 25.32], [-9.69, 1.55, 25.23], [-6.85, 1.01, 25.4], [-5.75, 2.24, 25.0], [-8.45, 0.56, 25.9], [-10.25, 3.94, 48.43], [-0.13, 6.35, 49.26], [-10.61, 7.38, 46.75], [-0.3, 2.29, 46.63], [-10.53, 3.56, 44.32], [-0.24, 6.22, 44.31], [-10.55, 7.45, 41.96], [-0.26, 2.34, 41.96], [-10.53, 3.56, 39.6], [-0.24, 6.22, 39.6], [-10.55, 7.45, 37.24], [-0.26, 2.34, 37.24], [-10.53, 3.56, 34.89], [-0.24, 6.22, 34.88], [-10.55, 7.45, 32.52], [-0.26, 2.34, 32.53], [-10.23, 3.81, 30.38], [-11.27, 6.38, 30.0], [-1.34, 5.21, 26.33], [-11.23, 1.96, 28.37], [-6.5, 1.36, 48.43], [-7.62, 3.76, 49.26], [-6.86, 4.8, 46.75], [-7.78, 7.45, 46.63], [-6.79, 0.98, 44.32], [-7.72, 3.63, 44.31], [-6.81, 4.87, 41.96], [-7.75, 7.51, 41.96], [-6.79, 0.98, 39.6], [-7.72, 3.63, 39.6], [-6.81, 4.87, 37.24], [-7.75, 7.51, 37.24], [-6.79, 0.98, 34.89], [-7.72, 3.63, 34.88], [-6.81, 4.87, 32.52], [-7.75, 7.51, 32.53], [-7.07, 1.11, 30.06], [-7.47, 3.83, 29.97], [-6.16, 5.34, 26.89], [-8.12, 7.13, 28.15], [-2.76, 6.52, 48.43], [-3.88, 1.18, 49.26], [-3.12, 2.21, 46.75], [-4.04, 4.87, 46.63], [-3.05, 6.14, 44.32], [-3.98, 1.05, 44.31], [-3.07, 2.29, 41.96], [-4.0, 4.92, 41.96], [-3.05, 6.14, 39.6], [-3.98, 1.05, 39.6], [-3.07, 2.29, 37.24], [-4.0, 4.92, 37.24], [-3.05, 6.14, 34.89], [-3.98, 1.05, 34.88], [-3.07, 2.29, 32.52], [-4.0, 4.92, 32.53], [-2.73, 6.08, 30.34], [-4.2, 0.78, 30.45], [-2.86, 1.9, 28.33], [-3.52, 4.66, 28.01]], "largest_force_eV_per_A": 0.063}, "notes_on_the_results": {"warnings": ["The slab of Si₃N₄ carries a field, by which its levels are put 0.13 eV higher at the interface than in its middle. The values are less sure for that.", "Alone, the slab of Si₃N₄ has states deep in its gap, as a face that isn't fully reconstructed does. Its bare levels, the dipole and the work may therefore be far from a real surface's, and so may the line-up where the crystals hardly bond.", "The joined cell has next to no gap in r²SCAN, so the offsets depend on how the states there are filled.", "The joined cell has rearranged, moving an atom of Cd in HgCdTe₂ by 3.3 Å, and another search could end elsewhere.", "The crystals have begun to react or mix, and the values include that. These atoms have lost at least half of their shortest bonds to their own crystal, and are bonded to the other: 1 Cd of HgCdTe₂ (from Te to N)."]}, "run_times": ["structure search with the learned potential PET-MAD and D3 (228 atoms): 1,517 s on 16 vCPUs (AMD EPYC).", "r²SCAN+rVV10 potentials and edges of a bulk crystal in our DFT code, 2 runs (4 to 28 atoms): 4 to 8 s each on 16 vCPUs (AMD EPYC).", "HSE06 band edges of a bulk crystal in our DFT code, 2 runs (4 to 28 atoms): 8 to 12 s each on 16 vCPUs (AMD EPYC).", "r²SCAN+rVV10 relaxation of a slab in our DFT code, 7 runs (60 to 228 atoms): 27 to 3,047 s each on 16 vCPUs (AMD EPYC).", "r²SCAN+rVV10 single point of a slab in our DFT code, 7 runs (60 to 228 atoms): 38 to 701 s each on 16 vCPUs (AMD EPYC, Intel Xeon)."]}